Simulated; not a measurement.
{"formula": "Ta12O29(AsO4)", "space_group": "C2", "property": "orbital make-up of the electronic states", "method": {"name": "r²SCAN, with Löwdin's projections of the states", "program": "our DFT code", "known_error": "In our tests on 61 crystals, our DFT code and VASP agreed within 0.05 eV on a centre and 1 point on a share nine times in ten, but another choice of orbitals often changes a share by 10 to 60% of itself, and typically moves a centre by 0.1 eV, or by 0.3 for an early metal's d and 0.7 for a metal's p."}, "notes": ["Our DFT code projects the states on free atoms' orbitals, made orthogonal by Löwdin's method, and our own script averages over energy, so counts and shares are approximate.", "A shell's centre is the mean energy of the middle 80% of its filled states, over all its element's atoms, and its marks are the means around their 10% and 90% points. Its count includes its share of the bonds, so a formally empty shell has one too.", "What a shell has below the lowest energy that is counted, as in the 2s bands of N, O and F, is left out, so its count can be short.", "Energies are from the Fermi level, and states are counted down to −12 eV, or −17 for As 4s. A shell may have gaps between its marks, so its centre is a mean and needn't be a level. Weight in a distant band can pull a mark far out, and the centre too.", "Densities of states are of both spins, and are converged to about 5%, except beside narrow peaks and in dips. Those at the Fermi level are averaged over about 0.1 eV, so beside a steep edge they take in its tail.", "The rest of the states lies in shells that aren't named, such as most elements' outer s, or in no orbital, as between the atoms. Most metals' empty p shells aren't projected on, so their neighbours' counts and shares take in part of that weight.", "These states are calculated without spin–orbit coupling, which would split Ta 5d.", "The remaining notes are on the crystal's structure and ground state.", "Without a U, r²SCAN can turn an insulating oxide or halide with moments into a metal.", "r²SCAN can give a metal moments that are too large, or that the real one lacks, and can choose the wrong order."], "caution": "The crystal's structure or ground state is in some doubt; see the notes after the results.", "structure": {"cell": {"a": 22.205, "b": 3.842, "c": 17.675, "beta": 123.46}, "sites": [["Ta", "4c", 0.0401, 0.0031, 0.2899], ["Ta", "4c", 0.0844, 0.0053, 0.6238], ["Ta", "4c", 0.1271, 0.0065, 0.9565], ["Ta", "4c", 0.1261, 0.5083, 0.2212], ["Ta", "4c", 0.2072, 1, 0.5346], ["Ta", "4c", 0.2504, 0.0114, 0.8685], ["As", "2a", 0, 0.2583, 0], ["O", "2b", 0, 0.0055, 0.5], ["O", "4c", 0.0228, 0.0044, 0.6733], ["O", "4c", 0.0324, 0.4927, 0.0953], ["O", "4c", 0.0464, 0.0038, 0.8424], ["O", "4c", 0.052, 0.5026, 0.2712], ["O", "4c", 0.0696, 0.0223, 0.0144], ["O", "4c", 0.083, 0.5052, 0.6216], ["O", "4c", 0.1061, 1.0013, 0.2293], ["O", "4c", 0.1251, 0.9995, 0.4074], ["O", "4c", 0.1487, 0.5136, 0.9916], ["O", "4c", 0.1491, 0.0034, 0.5784], ["O", "4c", 0.1722, 0.0073, 0.7505], ["O", "4c", 0.1815, 0.5126, 0.174], ["O", "4c", 0.194, 0.0189, 0.9199], ["O", "4c", 0.2044, 0.495, 0.3446], ["O", "4c", 0.223, 0.4991, 0.5211], ["O", "4c", 0.2251, 0.0127, 0.1014]], "relaxed_in": "r²SCAN", "starting_structure": "a guess, made by putting other elements into another crystal's structure, and relaxing or resizing it with learned potentials"}, "values": {"filled_shells": {"Ta 5d": {"electrons_per_atom": 2.3, "centre_eV": -3.8, "lower_mark_eV": -5.5, "upper_mark_eV": -1.8}, "As 4s": {"electrons_per_atom": 0.5, "centre_eV": -8.76, "lower_mark_eV": -8.8, "upper_mark_eV": -7.8}, "As 4p": {"electrons_per_atom": 1.1, "centre_eV": -5.0, "lower_mark_eV": -5.8, "upper_mark_eV": -2.3}, "O 2p": {"electrons_per_atom": 4.9, "centre_eV": -2.52, "lower_mark_eV": -5.2, "upper_mark_eV": -0.6}}, "states_at_the_fermi_level_per_eV_per_atom": null, "mean_states_per_eV_per_atom_in_ranges_from_the_fermi_level": {"−1.5 to 0 eV": 0.79, "−0.3 to 0 eV": 0.38, "0 to 0.3 eV": 0.047, "0 to 1.5 eV": 0.014}, "shares_at_the_fermi_level_percent": {"O 2p": 99, "the rest": 1}, "states_at_the_fermi_level_per_eV_per_atom_of_its_element": null}, "ground_state": {"method": "r²SCAN", "program": "our DFT code", "energy_above_hull_meV_per_atom": 25, "magnetic_order": "ferromagnetic", "kind_of_order_is_decided_in_this_method": false}, "notes_on_the_results": {"notes": ["No value is given for the states at the Fermi level, since the states vary too steeply with energy there for an average to describe them.", "Within 1.5 eV of the Fermi level the density of states, per eV and atom and averaged over about 0.1 eV, is highest (1.11) at −0.75 eV. Within 1.5 eV of the Fermi level it is lowest (0.000) at the upper end of that range.", "The remaining notes are on the crystal's structure and ground state.", "The magnetic order is undecided, since the lowest states are too close to rank with confidence.", "The ground state's Fermi level lies about 0.4 eV below a gap of about 2.8 eV, with 1 hole between them for every 46 atoms. A functional without exact exchange, or a high symmetry, can spread out a carrier that the real crystal traps."]}, "run_times": {"this_property": ["Our DFT code, r²SCAN single point with density of states (46 atoms, 10×10×10 k-mesh, 18×18×18 k-mesh for the density of states, spin-polarised): 2.1 h on 32 vCPUs (Intel Xeon)."]}}